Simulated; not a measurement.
{"material": "Pm-3m PbTiO₃(110) on Cmce P(010)", "family": "junctions of semiconductors and insulators", "design": {"substrate": "P", "film": "PbTiO3 Pm-3m", "fit": 1}, "method": "One abrupt interface between two stoichiometric slabs in vacuum, at 0 K, with the film strained to the substrate. Indices are on the axes of each space group's standard setting. Each crystal was relaxed beforehand in r²SCAN+rVV10 in VASP. The learned potential PET-MAD ranked its faces and endings, and with D3 chose the arrangement, and but for magnetic metals and some other magnets set the film's thinning and inner displacements and each slab's far face, which DFT holds as they are. r²SCAN+rVV10 in our DFT code (PAW, 480 eV, dipole correction) relaxed up to 6 Å on each side of the interface, and the same atoms of each slab alone, for up to three pairs of endings. The values are those of the pair with the highest work of separation less the cost of its two cuts, which is the potential's less what the bare slabs gain in DFT. Band edges are those of the unstrained bulk crystals in HSE06, plus any spin–orbit shift from r²SCAN in VASP, lined up by the atoms' potentials in each slab's middle, and followed to the interface along any field there.", "check_against_measurements": {"summary": "The valence offsets were compared with published measurements on 103 pairs, whatever face was measured, and the conduction offsets on 40, many of them derived from measured gaps. They were 0.91 and 0.93 eV off (root mean square). Half of the valence offsets were within 0.38 eV, but 19 missed by over 1 eV, and the worst by 3.9 eV. Sorted afterwards, those with a face that is said to be made neutral by a partly filled plane, or with a warning of a field, did no better than predicting no change, and those with a gap of over 6 eV were about 1.2 eV off. The work and the dipole are unchecked. About a fifth of the library was added after this comparison: most of its magnets, ordered alloys and semimetals, every crystal of over 24 atoms, and those with Pr, Nd or a noble gas.", "properties": {"valence offset": {"bar": "missed, with a mean error in a change of 0.92 eV, against a bar of 0.35 and 1.76 for predicting no change", "least_change_taken_as_resolved": "0.95 eV"}, "conduction offset": {"bar": "missed, with a mean error in a change of 0.70 eV, against a bar of 0.35 and 1.42 for predicting no change", "least_change_taken_as_resolved": "0.95 eV"}}}, "known_limit": "Our DFT code often warns that a k-mesh, which is shifted off Γ, lacks the crystal's symmetry. For 107 bulk crystals with that warning, the HSE06 gaps were within 0.1 eV of VASP's. Its effect on the slabs is untested.", "warnings": ["Nothing tests how far the two crystals would react in time, or whether this interface could be grown. Other faces, endings or oxygen contents can give very different values."], "caution": "Some of these results are doubtful; see the notes after them.", "substrate": {"formula": "P", "space_group": "Cmce", "lattice_lengths_A": [3.287, 10.659, 4.484], "face": "(010)", "cells_in_the_ending": 1, "outer_planes_before_relaxing": "P₂, P₂ at 2.1 Å", "hse06_gap_eV": 0.39, "r2scan_rvv10_gap_without_spin_orbit_coupling_eV": 0.01, "spin_orbit_coupling_included": false, "bare_ionisation_energy_eV": 4.66, "bare_electron_affinity_eV": 4.26}, "film": {"formula": "PbTiO3", "space_group": "Pm-3m", "lattice_lengths_A": [3.93, 3.93, 3.93], "face": "(110)", "cells_in_the_ending": 1, "outer_planes_before_relaxing": "O, PbTiO at 1.4 Å, O₂ at 2.8 Å (the cut goes through a plane of O₂, and leaves it partly filled, with O)", "on_the_relaxed_bare_face": "each element's outermost atom lies at a depth of 0.0 Å for O, 0.5 Å for Pb and 1.6 Å for Ti", "note": "The lattice lengths are the unstrained crystal's, and the bare levels the strained film's.", "hse06_gap_eV": 2.71, "r2scan_rvv10_gap_without_spin_orbit_coupling_eV": 1.91, "spin_orbit_coupling_included": true, "bare_ionisation_energy_eV": 5.93, "bare_electron_affinity_eV": 3.22}, "fit": "2 cells of PbTiO₃(110) on 3 of P(010), with [1-10] along [10-1], in 44.2 Å² and 130 atoms; the film is strained by +2.5% and −1.2% in the plane and −0.3% along its normal", "values": {"valence_offset_eV": -2.49, "conduction_offset_eV": -0.18, "work_of_separation_J_per_m2": 0.35, "shortest_distance_across_A": 1.67, "interface_dipole_eV": -1.22, "alignment": "staggered (type II), with the lower conduction edge in PbTiO₃ and the higher valence edge in P"}, "standard_errors": {"valence_offset_eV": 0.2, "conduction_offset_eV": 0.2, "interface_dipole_eV": 0.2}, "definitions": {"valence_offset_eV": "The film's valence edge less the substrate's.", "conduction_offset_eV": "The film's conduction edge less the substrate's.", "work_of_separation_J_per_m2": "The energy to part the interface into two relaxed slabs, with the film still strained.", "shortest_distance_across_A": "The shortest distance between an atom of the substrate and one of the film.", "interface_dipole_eV": "How far joining raises the film's levels against the substrate's, from where a common vacuum level puts them.", "standard_errors": "Rough allowances for tied endings, a field in a slab, charge in r²SCAN's bands or a semimetal's gap on the k-mesh. They aren't statistical, and leave out the method's own error."}, "search": ["the learned potential PET-MAD, with D3's dispersion, relaxed 32 placings, and has a work of separation of 0.49 J/m² for this one", "P ends, before relaxing and in one cell of its face, in P₂, P₂ at 2.1 Å", "PbTiO₃ ends, before relaxing and in one cell of its face, in O, PbTiO at 1.4 Å, O₂ at 2.8 Å (the cut goes through a plane of O₂, and leaves it partly filled, with O)"], "other_endings": [], "bonding": "shortest distance across 1.67 Å (O–P, the film's atom first); contacts within 1.17 times their covalent radii and 0.7 Å of both atoms' shortest: O–P 2.3 per nm² at 1.67 Å, Pb–P 2.3 per nm² at 2.95 Å", "structure": {"cell_A": [[3.287, 4.484, 0.0], [-6.574, 4.484, 0.0], [0.0, 0.0, 60.48]], "symbols": "P P P P P P P P P P P P P P P P P P P P P P P P P P P P P P P P P P P P P P P P P P P P P P P P P P P P P P P P P P P P O Pb Ti O O O Pb Ti O O O Pb Ti O O O Pb Ti O O O Pb Ti O O O Pb Ti O O O Pb Ti O O O Pb Ti O O O Pb Ti O O O Pb Ti O O O Pb Ti O O O Pb Ti O O O Pb Ti O O O Pb Ti O O", "substrate_atoms": 60, "positions_from_the_learned_potential_A": [[-1.65, 6.38, 7.93], [-3.3, 4.92, 7.93], [-1.65, 7.16, 10.02], [-3.3, 8.62, 10.02], [-3.29, 6.34, 13.24], [-1.64, 4.87, 13.24], [-3.29, 7.11, 15.35], [-4.93, 4.1, 15.35], [-1.64, 6.34, 18.57], [-3.29, 4.87, 18.57], [-1.64, 7.11, 20.68], [-3.29, 8.58, 20.68], [-3.29, 6.34, 23.9], [-1.64, 4.87, 23.9], [-3.29, 7.11, 26.01], [-4.93, 4.1, 26.01], [-1.64, 6.42, 29.12], [-3.26, 4.94, 29.22], [-1.63, 7.21, 31.24], [-3.22, 8.73, 31.31], [-4.94, 6.38, 7.93], [-0.01, 0.44, 7.93], [1.64, 2.67, 10.02], [-0.01, 4.14, 10.02], [-0.0, 1.85, 13.24], [-4.93, 4.87, 13.24], [0.0, 2.63, 15.35], [1.64, 4.1, 15.35], [-4.93, 6.34, 18.57], [-0.0, 0.39, 18.57], [1.64, 2.63, 20.68], [0.0, 4.1, 20.68], [-0.0, 1.85, 23.9], [-4.93, 4.87, 23.9], [0.0, 2.63, 26.01], [1.64, 4.1, 26.01], [-4.9, 6.39, 29.33], [-0.01, 0.49, 29.21], [1.65, 2.87, 31.35], [-0.05, 4.24, 31.27], [-1.65, 1.89, 7.93], [-0.01, 4.92, 7.93], [-1.65, 2.67, 10.02], [-3.3, 4.14, 10.02], [-0.0, 6.34, 13.24], [1.64, 4.87, 13.24], [-3.29, 2.63, 15.35], [-1.64, 4.1, 15.35], [-1.64, 1.85, 18.57], [-0.0, 4.87, 18.57], [-1.64, 2.63, 20.68], [-3.29, 4.1, 20.68], [-0.0, 6.34, 23.9], [1.64, 4.87, 23.9], [-3.29, 2.63, 26.01], [-1.64, 4.1, 26.01], [-1.65, 1.95, 29.22], [0.01, 4.94, 29.14], [-1.65, 2.69, 31.34], [-3.27, 4.18, 31.33], [-1.41, 4.89, 52.55], [0.89, 4.67, 52.12], [-1.91, 4.05, 50.91], [-0.29, 3.0, 51.08], [-2.92, 2.78, 49.97], [-1.24, 5.11, 49.64], [-0.12, 3.08, 48.25], [-0.17, 6.34, 48.45], [1.25, 5.15, 48.32], [-1.16, 5.19, 47.01], [-2.81, 2.95, 47.01], [1.3, 5.19, 45.62], [-1.99, 4.07, 45.62], [-0.34, 2.95, 45.62], [-2.81, 2.95, 44.24], [-1.16, 5.19, 44.24], [-0.34, 2.95, 42.85], [-0.34, 6.31, 42.85], [1.3, 5.19, 42.85], [-1.16, 5.19, 41.47], [-2.81, 2.95, 41.47], [1.3, 5.19, 40.08], [-1.99, 4.07, 40.08], [-0.34, 2.95, 40.08], [-2.8, 3.02, 38.53], [-1.17, 5.3, 38.77], [-0.22, 2.97, 37.41], [-0.28, 6.26, 37.3], [1.22, 5.16, 37.28], [-1.38, 4.87, 36.27], [-3.09, 2.59, 35.55], [1.27, 5.36, 34.28], [-1.88, 4.17, 34.69], [-0.53, 2.83, 34.47], [-1.1, 5.41, 33.7], [1.88, 2.65, 52.55], [-2.4, 6.91, 52.12], [-5.19, 6.29, 50.91], [-3.58, 5.24, 51.08], [0.37, 0.54, 49.97], [2.05, 2.86, 49.64], [-3.41, 5.32, 48.25], [-3.46, 8.58, 48.45], [-2.04, 7.4, 48.32], [2.12, 2.95, 47.01], [0.48, 0.7, 47.01], [-1.99, 7.43, 45.62], [1.3, 1.82, 45.62], [-3.63, 5.19, 45.62], [0.48, 0.7, 44.24], [2.12, 2.95, 44.24], [-3.63, 5.19, 42.85], [2.95, 4.07, 42.85], [-1.99, 7.43, 42.85], [2.12, 2.95, 41.47], [0.48, 0.7, 41.47], [-1.99, 7.43, 40.08], [1.3, 1.82, 40.08], [-3.63, 5.19, 40.08], [0.44, 0.67, 38.66], [2.07, 2.92, 38.62], [-3.52, 5.22, 37.45], [-3.57, 8.56, 37.3], [-2.09, 7.39, 37.16], [2.01, 3.01, 35.79], [0.36, 0.71, 35.82], [-1.88, 7.45, 34.48], [-5.24, 6.28, 34.69], [-3.76, 5.08, 34.61], [1.66, 2.27, 32.77]], "relaxed_positions_A": [[-1.65, 6.38, 7.93], [-3.3, 4.92, 7.93], [-1.65, 7.16, 10.02], [-3.3, 8.62, 10.02], [-3.29, 6.34, 13.24], [-1.64, 4.87, 13.24], [-3.29, 7.11, 15.35], [-4.93, 4.1, 15.35], [-1.64, 6.34, 18.57], [-3.29, 4.87, 18.57], [-1.64, 7.11, 20.68], [-3.29, 8.58, 20.68], [-3.29, 6.34, 23.9], [-1.64, 4.87, 23.9], [-3.29, 7.11, 26.01], [-4.93, 4.1, 26.01], [-1.56, 6.42, 29.18], [-3.22, 4.98, 29.19], [-1.54, 7.24, 31.31], [-3.18, 8.69, 31.4], [-4.94, 6.38, 7.93], [-0.01, 0.44, 7.93], [1.64, 2.67, 10.02], [-0.01, 4.14, 10.02], [0.0, 1.85, 13.24], [-4.93, 4.87, 13.24], [0.0, 2.63, 15.35], [1.64, 4.1, 15.35], [-4.93, 6.34, 18.57], [0.0, 0.39, 18.57], [1.64, 2.63, 20.68], [0.0, 4.1, 20.68], [0.0, 1.85, 23.9], [-4.93, 4.87, 23.9], [0.0, 2.63, 26.01], [1.64, 4.1, 26.01], [-4.85, 6.41, 29.07], [0.1, 0.46, 29.24], [1.79, 2.61, 31.59], [0.12, 4.09, 31.32], [-1.65, 1.89, 7.93], [-0.01, 4.92, 7.93], [-1.65, 2.67, 10.02], [-3.3, 4.14, 10.02], [0.0, 6.34, 13.24], [1.64, 4.87, 13.24], [-3.29, 2.63, 15.35], [-1.64, 4.1, 15.35], [-1.64, 1.85, 18.57], [0.0, 4.87, 18.57], [-1.64, 2.63, 20.68], [-3.29, 4.1, 20.68], [0.0, 6.34, 23.9], [1.64, 4.87, 23.9], [-3.29, 2.63, 26.01], [-1.64, 4.1, 26.01], [-1.55, 1.91, 29.24], [0.08, 4.93, 29.24], [-1.62, 2.74, 31.35], [-3.23, 4.26, 31.36], [-1.5, 4.96, 52.76], [0.8, 4.75, 52.33], [-1.99, 4.13, 51.12], [-0.38, 3.08, 51.28], [-3.01, 2.86, 50.17], [-1.33, 5.18, 49.84], [-0.21, 3.15, 48.45], [-0.26, 6.41, 48.65], [1.16, 5.23, 48.52], [-1.25, 5.26, 47.21], [-2.9, 3.02, 47.21], [1.21, 5.26, 45.82], [-2.07, 4.14, 45.82], [-0.43, 3.02, 45.82], [-2.9, 3.02, 44.44], [-1.25, 5.26, 44.44], [-0.43, 3.02, 43.06], [-0.43, 6.38, 43.06], [1.21, 5.26, 43.06], [-1.25, 5.26, 41.67], [-2.9, 3.02, 41.67], [1.21, 5.26, 40.29], [-2.07, 4.14, 40.29], [-0.43, 3.02, 40.29], [-2.9, 3.07, 38.78], [-1.3, 5.35, 38.99], [-0.28, 3.04, 37.58], [-0.33, 6.34, 37.47], [1.1, 5.2, 37.58], [-1.48, 4.99, 36.46], [-3.17, 2.7, 35.81], [0.95, 5.11, 33.97], [-1.97, 4.15, 34.94], [-0.51, 3.03, 34.77], [-1.3, 5.42, 33.83], [1.79, 2.72, 52.76], [-2.49, 6.99, 52.33], [-5.28, 6.37, 51.12], [-3.67, 5.32, 51.28], [0.28, 0.62, 50.17], [1.96, 2.94, 49.84], [-3.5, 5.39, 48.45], [-3.55, 8.66, 48.65], [-2.13, 7.47, 48.52], [2.03, 3.02, 47.21], [0.39, 0.78, 47.21], [-2.07, 7.51, 45.82], [1.21, 1.9, 45.82], [-3.72, 5.26, 45.82], [0.39, 0.78, 44.44], [2.03, 3.02, 44.44], [-3.72, 5.26, 43.06], [2.86, 4.14, 43.06], [-2.07, 7.51, 43.06], [2.03, 3.02, 41.67], [0.39, 0.78, 41.67], [-2.07, 7.51, 40.29], [1.21, 1.9, 40.29], [-3.72, 5.26, 40.29], [0.35, 0.75, 38.88], [1.99, 3.0, 38.89], [-3.59, 5.3, 37.66], [-3.64, 8.64, 37.49], [-2.18, 7.47, 37.42], [1.93, 2.99, 36.15], [0.21, 0.74, 36.04], [-2.0, 7.47, 34.68], [-5.29, 6.34, 34.94], [-3.88, 5.13, 34.84], [1.71, 2.7, 33.26]], "largest_force_eV_per_A": 0.043}, "notes_on_the_results": {"warnings": ["r²SCAN all but closes P's gap, so its edges are less sure.", "PbTiO₃'s bare levels, and so the dipole, are those of its partly filled plane, and may be far from a real surface's. So may the line-up, where the crystals hardly bond.", "In r²SCAN's narrower gaps the two crystals' bands overlap, so charge that passes between them may make the offsets too small."]}, "run_times": ["structure search with the learned potential PET-MAD and D3 (130 atoms): 270 s on 16 vCPUs (Intel Xeon).", "r²SCAN+rVV10 potentials and edges of a bulk crystal in our DFT code, 2 runs (4 to 5 atoms): 6 to 7 s each on 16 vCPUs (AMD EPYC).", "HSE06 band edges of a bulk crystal in our DFT code, 2 runs (4 to 5 atoms): 5 to 7 s each on 16 vCPUs (AMD EPYC).", "r²SCAN+rVV10 relaxation of a slab in our DFT code, 4 runs (60 to 130 atoms): 51 to 947 s each on 16 vCPUs (AMD EPYC, Intel Xeon).", "r²SCAN+rVV10 single point of a slab in our DFT code, 3 runs (60 to 130 atoms): 27 to 200 s each on 16 vCPUs (AMD EPYC, Intel Xeon)."]}